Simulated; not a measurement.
{"material": "P2₁/m PbTi₃O₇(100) on Fm-3m SnTe(110)", "family": "junctions of semiconductors and insulators", "design": {"substrate": "SnTe", "film": "PbTi3O7", "fit": 1}, "method": "One abrupt interface between two stoichiometric slabs in vacuum, at 0 K, with the film strained to the substrate. Indices are on the axes of each space group's standard setting. Each crystal was relaxed beforehand in r²SCAN+rVV10 in VASP. The learned potential PET-MAD ranked its faces and endings, and with D3 chose the arrangement, and but for magnetic metals and some other magnets set the film's thinning and inner displacements and each slab's far face, which DFT holds as they are. r²SCAN+rVV10 in our DFT code (PAW, 480 eV, dipole correction) relaxed up to 6 Å on each side of the interface, and the same atoms of each slab alone, for up to three pairs of endings. The values are those of the pair with the highest work of separation less the cost of its two cuts, which is the potential's less what the bare slabs gain in DFT. Band edges are those of the unstrained bulk crystals in HSE06, plus any spin–orbit shift, lined up by the atoms' potentials in each slab's middle, and followed to the interface along any field there. The spin–orbit shifts of SnTe and PbTi₃O₇ are HSE06's own, on that build. They're how far the whole zone's edges move, against the mean potential, when the coupling is turned on.", "check_against_measurements": {"summary": "The valence offsets were compared with published measurements on 103 pairs, whatever face was measured, and the conduction offsets on 40, many of them derived from measured gaps. They were 0.91 and 0.93 eV off (root mean square). Half of the valence offsets were within 0.38 eV, but 19 missed by over 1 eV, and the worst by 3.9 eV. Sorted afterwards, those with a face that is said to be made neutral by a partly filled plane, or with a warning of a field, did no better than predicting no change, and those with a gap of over 6 eV were about 1.2 eV off. The work and the dipole are unchecked. About a fifth of the library was added after this comparison: most of its magnets, ordered alloys and semimetals, every crystal of over 24 atoms, and those with Pr, Nd or a noble gas.", "properties": {"valence offset": {"bar": "missed, with a mean error in a change of 0.92 eV, against a bar of 0.35 and 1.76 for predicting no change", "least_change_taken_as_resolved": "0.95 eV"}, "conduction offset": {"bar": "missed, with a mean error in a change of 0.70 eV, against a bar of 0.35 and 1.42 for predicting no change", "least_change_taken_as_resolved": "0.95 eV"}}}, "known_limit": "Our DFT code often warns that a k-mesh, which is shifted off Γ, lacks the crystal's symmetry. For 107 bulk crystals with that warning, the HSE06 gaps were within 0.1 eV of VASP's. Its effect on the slabs is untested.", "warnings": ["Nothing tests how far the two crystals would react in time, or whether this interface could be grown. Other faces, endings or oxygen contents can give very different values."], "caution": "Some of these results are doubtful; see the notes after them.", "substrate": {"formula": "SnTe", "space_group": "Fm-3m", "lattice_lengths_A": [6.337, 6.337, 6.337], "face": "(110)", "cells_in_the_ending": 1, "outer_planes_before_relaxing": "SnTe, SnTe at 2.2 Å", "on_the_relaxed_bare_face": "each element's outermost atom lies at a depth of 0.0 Å for Te and 0.1 Å for Sn", "hse06_gap_eV": null, "r2scan_rvv10_gap_without_spin_orbit_coupling_eV": 0.06, "spin_orbit_coupling_included": true, "bare_ionisation_energy_eV": null, "bare_electron_affinity_eV": null}, "film": {"formula": "PbTi3O7", "space_group": "P2_1/m", "lattice_lengths_A": [6.585, 3.808, 10.722], "face": "(100)", "cells_in_the_ending": 1, "outer_planes_before_relaxing": "PbO, O at 1.0 Å, TiO₂ at 1.6 Å, Ti at 2.0 Å (the cut goes through a plane of Pb₂O, and leaves it partly filled, with PbO)", "on_the_relaxed_bare_face": "each element's outermost atom lies at a depth of 0.0 Å for Pb, 0.5 Å for O and 2.0 Å for Ti", "note": "The lattice lengths are the unstrained crystal's, and the bare levels the strained film's.", "hse06_gap_eV": 3.26, "r2scan_rvv10_gap_without_spin_orbit_coupling_eV": 2.32, "spin_orbit_coupling_included": true, "bare_ionisation_energy_eV": 5.95, "bare_electron_affinity_eV": 2.69}, "fit": "2 cells of PbTi₃O₇(100) on 3 of SnTe(110), with [010] along [1-1-2], in 85.2 Å² and 192 atoms; the film is strained by +2.4% and +1.9% in the plane and −1.6% along its normal", "values": {"valence_offset_eV": null, "conduction_offset_eV": null, "work_of_separation_J_per_m2": 0.52, "shortest_distance_across_A": 2.07, "interface_dipole_eV": -1.07, "alignment": null}, "standard_errors": {"valence_offset_eV": null, "conduction_offset_eV": null, "interface_dipole_eV": 0.2}, "definitions": {"valence_offset_eV": "The film's valence edge less the substrate's.", "conduction_offset_eV": "The film's conduction edge less the substrate's.", "work_of_separation_J_per_m2": "The energy to part the interface into two relaxed slabs, with the film still strained.", "shortest_distance_across_A": "The shortest distance between an atom of the substrate and one of the film.", "interface_dipole_eV": "How far joining raises the film's levels against the substrate's, from where a common vacuum level puts them.", "standard_errors": "Rough allowances for tied endings, a field in a slab, charge in r²SCAN's bands or a semimetal's gap on the k-mesh. They aren't statistical, and leave out the method's own error."}, "search": ["the learned potential PET-MAD, with D3's dispersion, relaxed 32 placings, and has a work of separation of 0.54 J/m² for this one", "SnTe ends, before relaxing and in one cell of its face, in SnTe, SnTe at 2.2 Å", "PbTi₃O₇ ends, before relaxing and in one cell of its face, in PbO, O at 1.0 Å, TiO₂ at 1.6 Å, Ti at 2.0 Å (the cut goes through a plane of Pb₂O, and leaves it partly filled, with PbO)"], "other_endings": [], "bonding": "shortest distance across 2.07 Å (O–Sn, the film's atom first); contacts within 1.17 times their covalent radii and 0.7 Å of both atoms' shortest: O–Sn 2.3 per nm² at 2.07–2.13 Å, Pb–Te 2.3 per nm² at 3.15–3.28 Å, Pb–Sn 1.2 per nm² at 3.28 Å", "structure": {"cell_A": [[4.481, 6.337, 0.0], [-8.962, 6.337, 0.0], [0.0, 0.0, 56.0]], "symbols": "Sn Te Sn Te Sn Te Sn Te Sn Te Sn Te Sn Te Sn Te Sn Te Sn Te Sn Te Sn Te Sn Te Sn Te Sn Te Sn Te Sn Te Sn Te Sn Te Sn Te Sn Te Sn Te Sn Te Sn Te Sn Te Sn Te Sn Te Sn Te Sn Te Sn Te Pb O O O Ti O Ti O O Ti O O Ti O O Ti O Ti O O O Pb Pb O O O Ti O Ti O O Ti O O Ti O O Ti O Ti O O O Pb Pb O O O Ti O Ti O O Ti O O Ti O O Ti O Ti O O O Pb Pb O O O Ti O Ti O O Ti O O Ti O O Ti O Ti O O O Pb Pb O O O Ti O Ti O O Ti O O Ti O O Ti O Ti O O O Pb Pb O O O Ti O Ti O O Ti O O Ti O O Ti O Ti O O O Pb", "substrate_atoms": 60, "positions_from_the_learned_potential_A": [[-2.24, 9.67, 7.34], [-6.73, 6.26, 7.25], [-4.48, 6.33, 9.28], [-0.0, 9.46, 9.36], [-2.24, 9.51, 11.73], [-2.24, 6.34, 11.73], [-4.48, 12.67, 13.97], [-4.48, 9.51, 13.97], [-2.24, 9.51, 16.22], [-2.24, 6.34, 16.22], [-4.48, 6.34, 18.46], [-4.48, 9.51, 18.46], [-2.24, 9.51, 20.7], [-6.72, 6.34, 20.7], [-4.41, 6.33, 22.92], [-4.48, 9.53, 22.86], [-2.11, 9.43, 25.27], [-2.34, 6.36, 25.16], [-4.3, 6.02, 27.41], [-4.4, 9.55, 27.3], [2.24, 3.33, 7.34], [2.24, 6.26, 7.25], [-4.48, 12.67, 9.28], [-4.48, 9.46, 9.36], [-6.72, 9.51, 11.73], [-6.72, 6.34, 11.73], [-0.0, 6.34, 13.97], [0.0, 3.17, 13.97], [2.24, 3.17, 16.22], [-6.72, 6.34, 16.22], [0.0, 0.0, 18.46], [-0.0, 3.17, 18.46], [-6.72, 9.51, 20.7], [2.24, 6.34, 20.7], [-4.49, 12.66, 22.95], [0.01, 3.18, 22.85], [-6.64, 9.56, 25.22], [-6.72, 6.38, 25.25], [-4.45, 12.41, 27.14], [0.03, 3.36, 27.27], [-2.24, 3.33, 7.34], [-2.24, 6.26, 7.25], [0.0, 6.33, 9.28], [-0.0, 3.12, 9.36], [-2.24, 3.17, 11.73], [2.24, 6.34, 11.73], [-4.48, 6.34, 13.97], [-4.48, 3.17, 13.97], [-2.24, 3.17, 16.22], [2.24, 6.34, 16.22], [0.0, 6.34, 18.46], [-0.0, 9.51, 18.46], [-2.24, 3.17, 20.7], [-2.24, 6.34, 20.7], [0.01, 6.29, 22.86], [-4.48, 3.19, 22.85], [-2.24, 3.14, 25.24], [2.34, 6.38, 25.21], [-1.47, 5.39, 28.68], [0.04, 9.43, 27.36], [-1.63, 8.34, 48.75], [-1.56, 5.39, 48.46], [-3.78, 7.18, 47.81], [-5.26, 10.56, 47.22], [2.28, 5.19, 46.95], [0.75, 3.9, 47.3], [-0.87, 5.03, 46.91], [0.57, 6.39, 46.57], [-2.27, 6.05, 45.98], [-3.89, 7.25, 45.99], [-3.07, 9.02, 45.87], [-5.49, 8.36, 45.53], [-4.63, 10.09, 45.42], [2.51, 5.03, 45.15], [-0.39, 4.71, 44.65], [1.0, 6.11, 44.34], [-0.58, 7.22, 44.04], [-2.02, 5.89, 44.07], [-3.52, 6.94, 44.01], [-4.52, 10.06, 43.54], [1.45, 5.81, 42.68], [-6.67, 9.1, 42.45], [-2.83, 8.88, 42.37], [-1.99, 5.82, 42.14], [-4.96, 7.94, 41.35], [2.99, 4.74, 40.81], [1.45, 5.73, 40.75], [0.03, 4.42, 40.74], [-1.63, 5.58, 40.44], [-0.15, 6.92, 40.13], [-3.08, 6.63, 39.66], [-4.75, 7.85, 39.51], [-3.93, 9.59, 39.38], [-6.35, 8.94, 39.03], [-5.54, 10.68, 38.9], [1.76, 5.55, 38.74], [-1.17, 5.26, 38.28], [0.31, 6.61, 37.97], [-1.35, 7.76, 37.67], [-2.76, 6.46, 37.66], [-4.31, 7.44, 37.6], [-5.32, 10.59, 37.05], [0.66, 6.37, 36.27], [1.51, 3.31, 36.04], [-3.61, 9.44, 35.96], [-2.77, 6.37, 35.73], [-5.77, 8.51, 34.86], [2.18, 5.22, 34.38], [0.73, 6.3, 34.36], [-0.75, 4.97, 34.35], [-2.3, 6.07, 34.07], [-0.93, 7.47, 33.73], [-3.89, 7.2, 33.24], [-5.6, 8.45, 33.05], [-4.75, 10.17, 32.88], [1.82, 3.17, 32.38], [2.61, 5.02, 32.35], [0.98, 6.16, 32.38], [-1.96, 5.81, 31.92], [-0.48, 7.1, 31.51], [-2.1, 8.26, 31.11], [-3.62, 6.98, 31.46], [-5.04, 8.0, 31.07], [2.74, 5.09, 30.56], [-0.15, 6.46, 29.89], [-6.63, 9.23, 29.77], [-3.87, 5.17, 48.75], [0.68, 8.56, 48.46], [-1.54, 10.35, 47.81], [-7.5, 7.39, 47.22], [0.04, 2.02, 46.95], [3.0, 7.07, 47.3], [1.37, 8.19, 46.91], [-1.67, 3.23, 46.57], [-0.03, 9.22, 45.98], [-1.65, 10.42, 45.99], [-5.31, 5.85, 45.87], [-3.25, 11.53, 45.53], [-6.87, 6.92, 45.42], [0.27, 1.87, 45.15], [1.85, 7.88, 44.65], [-1.24, 2.94, 44.34], [-2.82, 4.05, 44.04], [0.22, 9.06, 44.07], [-1.28, 10.11, 44.01], [-6.76, 6.89, 43.54], [-0.79, 2.65, 42.68], [-4.42, 12.27, 42.45], [-5.07, 5.71, 42.37], [0.25, 8.99, 42.14], [-2.72, 11.1, 41.35], [0.75, 1.58, 40.81], [-0.79, 2.56, 40.75], [2.27, 7.59, 40.74], [0.61, 8.75, 40.44], [-2.4, 3.75, 40.13], [-0.84, 9.8, 39.66], [-2.51, 11.01, 39.51], [-6.17, 6.42, 39.38], [-4.11, 12.11, 39.03], [-7.78, 7.52, 38.9], [-0.48, 2.38, 38.74], [1.08, 8.43, 38.28], [-1.94, 3.44, 37.97], [-3.59, 4.59, 37.67], [-0.52, 9.63, 37.66], [-2.07, 10.61, 37.6], [-7.56, 7.43, 37.05], [-1.58, 3.2, 36.27], [3.75, 6.48, 36.04], [-5.85, 6.27, 35.96], [-0.53, 9.54, 35.73], [-3.48, 11.64, 34.87], [0.01, 2.14, 34.39], [-1.52, 3.13, 34.36], [1.51, 8.12, 34.36], [-0.1, 9.24, 34.08], [-3.18, 4.29, 33.73], [-1.57, 10.29, 33.24], [-3.39, 11.62, 33.0], [-6.98, 7.02, 32.89], [4.02, 6.36, 32.64], [0.37, 1.8, 32.4], [-1.3, 2.92, 32.4], [0.36, 8.91, 31.73], [-2.71, 3.97, 31.57], [-4.32, 5.13, 31.12], [-1.37, 10.14, 31.43], [-2.77, 11.14, 31.17], [0.33, 1.67, 30.61], [-2.02, 3.82, 29.96], [2.91, 7.35, 29.61]], "relaxed_positions_A": [[-2.24, 9.67, 7.34], [-6.73, 6.26, 7.25], [-4.48, 6.33, 9.28], [-0.0, 9.46, 9.36], [-2.24, 9.51, 11.73], [-2.24, 6.34, 11.73], [-4.48, 12.67, 13.97], [-4.48, 9.51, 13.97], [-2.24, 9.51, 16.22], [-2.24, 6.34, 16.22], [-4.48, 6.34, 18.46], [-4.48, 9.51, 18.46], [-2.24, 9.51, 20.7], [-6.72, 6.34, 20.7], [-4.41, 6.24, 22.88], [-4.48, 9.52, 22.89], [-2.08, 9.37, 25.24], [-2.34, 6.32, 25.17], [-4.42, 6.01, 27.3], [-4.31, 9.51, 27.3], [2.24, 3.33, 7.34], [2.24, 6.26, 7.25], [-4.48, 12.67, 9.28], [-4.48, 9.46, 9.36], [-6.72, 9.51, 11.73], [-6.72, 6.34, 11.73], [0.0, 6.34, 13.97], [0.0, 3.17, 13.97], [2.24, 3.17, 16.22], [-6.72, 6.34, 16.22], [0.0, 0.0, 18.46], [0.0, 3.17, 18.46], [-6.72, 9.51, 20.7], [2.24, 6.34, 20.7], [-4.52, 12.61, 22.93], [0.01, 3.18, 22.91], [-6.53, 9.49, 25.17], [-6.69, 6.33, 25.18], [-4.37, 12.36, 27.14], [0.02, 3.44, 27.3], [-2.24, 3.33, 7.34], [-2.24, 6.26, 7.25], [0.0, 6.33, 9.28], [-0.0, 3.12, 9.36], [-2.24, 3.17, 11.73], [2.24, 6.34, 11.73], [-4.48, 6.34, 13.97], [-4.48, 3.17, 13.97], [-2.24, 3.17, 16.22], [2.24, 6.34, 16.22], [0.0, 6.34, 18.46], [0.0, 9.51, 18.46], [-2.24, 3.17, 20.7], [-2.24, 6.34, 20.7], [0.03, 6.21, 22.86], [-4.47, 3.16, 22.86], [-2.26, 3.1, 25.23], [2.34, 6.34, 25.26], [-1.56, 5.45, 28.67], [0.02, 9.43, 27.41], [-1.67, 8.31, 48.76], [-1.6, 5.37, 48.47], [-3.81, 7.16, 47.82], [-5.29, 10.53, 47.22], [2.25, 5.17, 46.96], [0.72, 3.88, 47.31], [-0.9, 5.0, 46.91], [0.53, 6.37, 46.58], [-2.31, 6.03, 45.99], [-3.93, 7.23, 46.0], [-3.1, 9.0, 45.88], [-5.53, 8.34, 45.54], [-4.66, 10.07, 45.43], [2.48, 5.01, 45.15], [-0.42, 4.69, 44.66], [0.97, 6.09, 44.35], [-0.61, 7.2, 44.05], [-2.06, 5.87, 44.07], [-3.55, 6.92, 44.02], [-4.56, 10.04, 43.55], [1.41, 5.79, 42.69], [-6.7, 9.08, 42.46], [-2.87, 8.86, 42.38], [-2.02, 5.8, 42.15], [-4.99, 7.92, 41.36], [2.96, 4.72, 40.82], [1.41, 5.71, 40.75], [-0.01, 4.4, 40.75], [-1.66, 5.56, 40.45], [-0.19, 6.9, 40.14], [-3.11, 6.61, 39.67], [-4.78, 7.82, 39.52], [-3.96, 9.56, 39.38], [-6.39, 8.92, 39.04], [-5.57, 10.66, 38.9], [1.72, 5.53, 38.75], [-1.2, 5.24, 38.29], [0.27, 6.59, 37.98], [-1.38, 7.74, 37.68], [-2.8, 6.44, 37.67], [-4.35, 7.42, 37.61], [-5.36, 10.57, 37.06], [0.63, 6.35, 36.27], [1.48, 3.29, 36.04], [-3.65, 9.42, 35.96], [-2.8, 6.35, 35.73], [-5.78, 8.47, 34.91], [2.16, 5.21, 34.41], [0.72, 6.26, 34.35], [-0.78, 4.94, 34.35], [-2.33, 6.06, 34.07], [-0.96, 7.46, 33.74], [-3.89, 7.16, 33.28], [-5.67, 8.46, 33.07], [-4.79, 10.15, 32.9], [1.76, 3.14, 32.53], [2.56, 4.98, 32.29], [0.96, 6.14, 32.38], [-1.98, 5.79, 31.94], [-0.49, 7.08, 31.51], [-2.13, 8.25, 31.14], [-3.64, 6.98, 31.49], [-5.08, 7.99, 31.15], [2.63, 4.81, 30.56], [-0.22, 6.47, 29.89], [-6.58, 9.1, 29.64], [-3.91, 5.15, 48.76], [0.64, 8.54, 48.47], [-1.57, 10.33, 47.82], [-7.53, 7.37, 47.22], [0.01, 2.0, 46.96], [2.96, 7.05, 47.31], [1.34, 8.17, 46.91], [-1.71, 3.21, 46.58], [-0.07, 9.19, 45.99], [-1.69, 10.4, 46.0], [-5.34, 5.83, 45.88], [-3.28, 11.51, 45.54], [-6.9, 6.9, 45.43], [0.24, 1.84, 45.15], [1.82, 7.85, 44.66], [-1.27, 2.92, 44.35], [-2.85, 4.03, 44.05], [0.19, 9.04, 44.07], [-1.31, 10.09, 44.02], [-6.8, 6.87, 43.55], [-0.83, 2.62, 42.69], [-4.46, 12.24, 42.46], [-5.11, 5.69, 42.38], [0.22, 8.97, 42.15], [-2.75, 11.08, 41.36], [0.72, 1.56, 40.82], [-0.83, 2.54, 40.75], [2.23, 7.57, 40.75], [0.58, 8.73, 40.45], [-2.43, 3.73, 40.14], [-0.87, 9.78, 39.67], [-2.54, 10.99, 39.52], [-6.2, 6.4, 39.38], [-4.15, 12.09, 39.04], [-7.81, 7.49, 38.9], [-0.52, 2.36, 38.75], [1.04, 8.41, 38.29], [-1.97, 3.42, 37.98], [-3.62, 4.57, 37.68], [-0.56, 9.61, 37.67], [-2.11, 10.59, 37.61], [-7.6, 7.4, 37.06], [-1.61, 3.18, 36.27], [3.72, 6.46, 36.04], [-5.89, 6.25, 35.96], [-0.56, 9.52, 35.73], [-3.52, 11.62, 34.88], [-0.05, 2.09, 34.4], [-1.56, 3.09, 34.35], [1.47, 8.1, 34.36], [-0.13, 9.21, 34.08], [-3.21, 4.28, 33.73], [-1.59, 10.26, 33.25], [-3.45, 11.6, 33.0], [-7.04, 6.99, 32.9], [3.98, 6.33, 32.56], [0.33, 1.78, 32.4], [-1.35, 2.9, 32.41], [0.33, 8.91, 31.76], [-2.76, 3.97, 31.61], [-4.35, 5.12, 31.16], [-1.41, 10.12, 31.44], [-2.81, 11.13, 31.19], [0.34, 1.81, 30.6], [-2.05, 3.85, 29.97], [3.0, 7.89, 29.32]], "largest_force_eV_per_A": 0.072}, "notes_on_the_results": {"warnings": ["Over the whole zone, and with spin–orbit coupling, HSE06 leaves SnTe next to no gap, so it has no band edges to line up.", "PbTi₃O₇'s bare levels, and so the dipole, are those of its partly filled plane, and may be far from a real surface's. So may the line-up, where the crystals hardly bond.", "The joined cell has rearranged, moving an atom of Sn in SnTe by 2.2 Å and an atom of Pb in PbTi₃O₇ by 2.0 Å, and another search could end elsewhere.", "Alone, the slab of PbTi₃O₇ has rearranged, moving an atom of Pb by 1.9 Å, much as in the joined cell. Its bare levels are that slab's, and the work is measured against it.", "The comparison with measurements had no search of the whole zone, and took every spin–orbit shift from r²SCAN, so it doesn't test how the edges of PbTi₃O₇ are found here."], "why_null": "Values of hse06_gap_eV, bare_ionisation_energy_eV, bare_electron_affinity_eV, valence_offset_eV, conduction_offset_eV and alignment that aren't known to be sound are left out."}, "run_times": ["structure search with the learned potential PET-MAD and D3 (192 atoms): 406 s on 16 vCPUs (Intel Xeon).", "r²SCAN+rVV10 potentials and edges of a bulk crystal in our DFT code, 2 runs (2 to 22 atoms): 4 to 18 s each on 16 vCPUs (AMD EPYC).", "HSE06 band edges of a bulk crystal in our DFT code (2 atoms): 4 s on 16 vCPUs (AMD EPYC).", "HSE06 band edges of a bulk crystal in our DFT code (22 atoms): 10 s on 60 vCPUs (AMD EPYC).", "r²SCAN+rVV10 relaxation of a slab in our DFT code, 3 runs (60 to 192 atoms): 69 to 811 s each on 16 vCPUs (AMD EPYC, Intel Xeon).", "r²SCAN+rVV10 single point of a slab in our DFT code, 3 runs (60 to 192 atoms): 52 to 366 s each on 16 vCPUs (AMD EPYC, Intel Xeon).", "HSE06 band edges of SnTe, at listed points and over the zone, in our DFT code (2 atoms): 7 s on 16 vCPUs (AMD EPYC).", "HSE06 band edges of SnTe over the zone, without and with spin–orbit coupling, each started from r²SCAN, in our DFT code (2 atoms): 16 s on 16 vCPUs (Intel Xeon).", "HSE06 band edges of PbTi₃O₇, at listed points and over the zone, in our DFT code (22 atoms): 24 s on 16 vCPUs (AMD EPYC).", "HSE06 band edges of PbTi₃O₇ over the zone, without and with spin–orbit coupling, each started from r²SCAN, in our DFT code (22 atoms): 172 s on 16 vCPUs (Intel Xeon)."]}